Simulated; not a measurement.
{"formula": "Y2Ag3Zn", "space_group": "Fmmm", "property": "plasma frequency and Fermi velocity", "method": {"name": "r²SCAN", "program": "The DFT code and BoltzTraP2 26.3.1", "known_error": "In our tests on 28 metals, its plasma frequencies missed the measured ones by 13% in the median and were mostly too high, most of all in the magnets Fe and FeSn, at 1.7 and 2.6 times the measured."}, "notes": ["BoltzTraP2 interpolated the bands from 2526 irreducible k-points. The sums over the Fermi surface are at 300 K, without spin–orbit coupling. The plasma frequency is Drude's, unscreened. All electrons are taken to have one mean free path λ, which isn't calculated. Correlations that make electrons heavier are left out."], "structure": {"cell": {"a": 6.883, "b": 9.296, "c": 16.083}, "sites": [["Y", "8f", 0.25, 0.25, 0.25], ["Y", "8g", 0.2479, 0, 0], ["Ag", "8i", 0, 0, 0.1702], ["Ag", "16m", 0, 0.2432, 0.4147], ["Zn", "8i", 0, 0, 0.3331]], "relaxed_in": "r²SCAN", "starting_structure": "a guess, made by putting other elements into a known structure and scaling its cell"}, "values": {"plasma_frequency_eV": 4.6, "rms_fermi_velocity_1e5_m_per_s": 5.04, "resistivity_times_mean_free_path_1e-16_ohm_m2": 12.7, "lowest_plasma_frequency_eV": 3.93, "highest_plasma_frequency_eV": 4.94, "resistivity_times_mean_free_path_along_best_axis_1e-16_ohm_m2": 11.3, "resistivity_times_mean_free_path_along_worst_axis_1e-16_ohm_m2": 16.0}, "ground_state": {"method": "r²SCAN", "program": "dft", "energy_above_hull_meV_per_atom": 49, "magnetic_order": "none"}, "notes_on_the_results": {"notes": ["The plasma frequency is 4.94 eV along c, 4.87 along b and 3.93 along a, with a root mean square of 4.60. On their own k-mesh, these sums have 0.68 states per eV and atom at the Fermi level.", "The resistivity times λ is 11.3 × 10⁻¹⁶ Ω m² along b, 11.8 along c and 16.0 along a, with a harmonic mean of 12.7."]}, "run_times": {"this_property": ["r²SCAN single point with band energies, 12 runs (12 atoms, 189 k-points): from 7 s (bands at 66 k-points) to 55 s (bands at 842 k-points) on 16 vCPUs, summing to 7.5 min.", "BoltzTraP2, band interpolation and Boltzmann transport, 5 runs (12 atoms, 11 bands): from 4 s (66 irreducible k-points) to 36 s (2,526 irreducible k-points) on 4 vCPUs (AMD EPYC), summing to 60 s.", "Together these used 2.1 vCPU-hours."]}}